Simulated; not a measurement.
{"formula": "FrGdSe4", "space_group": "P4/nbm", "property": "orbital make-up of the electronic states", "method": {"name": "r²SCAN+rVV10, with Löwdin's projections of the states", "program": "our DFT code", "known_error": "In our tests on 61 crystals, our DFT code and VASP agreed within 0.05 eV on a centre and 1 point on a share nine times in ten, but another choice of orbitals often changes a share by 10 to 60% of itself, and typically moves a centre by 0.1 eV, or by 0.3 for an early metal's d and 0.7 for a metal's p."}, "notes": ["Our DFT code projects the states on free atoms' orbitals, made orthogonal by Löwdin's method, and our own script averages over energy, so counts and shares are approximate.", "A shell's centre is the mean energy of the middle 80% of its filled states, over all its element's atoms, and its marks are the means around their 10% and 90% points. Its count includes its share of the bonds, so a formally empty shell has one too.", "r²SCAN puts Gd's filled 4f states about 3 eV too high, and its empty ones too low.", "Energies are from the valence-band top, and states are counted down to −12 eV, or −17 for Gd 5d and Se 4p. A shell may have gaps between its marks, so its centre is a mean and needn't be a level. Weight in a distant band can pull a mark far out, and the centre too.", "The shares of the highest filled and the lowest empty state are means over any states that are degenerate with them. Those within 0.3 eV can differ, since a flatter band nearby can outweigh that state.", "The rest of the states lies in shells that aren't named, such as most elements' outer s, or in no orbital, as between the atoms. Most metals' empty p shells aren't projected on, so their neighbours' counts and shares take in part of that weight.", "The d shell of Gd is wide enough to take in part of the neighbours' states, so its weight in the filled states can be too high.", "These states are calculated without spin–orbit coupling, which would split Gd 4f and Se 4p.", "The remaining notes are on the crystal's structure and ground state.", "Nearly all the compounds of Fr from which the hull is built are copies of like elements' compounds, so a missing competing phase is likelier than usual.", "r²SCAN+rVV10 can choose the wrong magnetic order, or give one to a crystal that really has none."], "caution": "The crystal's structure or ground state is in some doubt; see the notes after the results.", "structure": {"origin_choice": 2, "cell": {"a": 6.307, "c": 9.097}, "sites": [["Fr", "2a", 0.25, 0.25, 0], ["Gd", "2b", 0.25, 0.25, 0.5], ["Se", "8m", 0.1155, 0.8845, 0.3111]], "relaxed_in": "r²SCAN+rVV10", "starting_structure": "a guess, made by putting other elements into another crystal's structure, with its cell estimated from like compounds, by learned potentials and a fit to DFT's volumes"}, "values": {"filled_shells": {"Gd 5d": {"electrons_per_atom": 1.9, "centre_eV": null, "lower_mark_eV": null, "upper_mark_eV": -1.2}, "Gd 4f": {"electrons_per_atom": 7.1, "centre_eV": -5.29, "lower_mark_eV": -5.4, "upper_mark_eV": -5.2}, "Se 4p": {"electrons_per_atom": 4.5, "centre_eV": -3.04, "lower_mark_eV": -5.7, "upper_mark_eV": -1.2}}, "shares_within_0.3_eV_of_the_valence_band_top_percent": {"Se 4p": 84, "Gd 5d": 8, "Gd 4f": 6, "the rest": 1}, "shares_within_0.3_eV_of_the_conduction_band_bottom_percent": {"Se 4p": 57, "Gd 5d": 21, "Gd 4f": 6, "the rest": 15}, "shares_of_the_highest_filled_state_percent": {"Se 4p": 85, "Gd 4f": 8, "Gd 5d": 7, "the rest": 1}, "shares_of_the_lowest_empty_state_percent": {"Se 4p": 54, "Gd 5d": 24, "Gd 4f": 3, "the rest": 19}}, "ground_state": {"method": "r²SCAN+rVV10", "program": "our DFT code", "energy_above_hull_meV_per_atom": 0, "magnetic_order": "antiferromagnetic"}, "notes_on_the_results": {"notes": ["Part of Gd 5d lies far down, among the s bands, which pull its lower mark down to −12.6 eV, and can pull its centre too, which comes out at −3.77 eV, so neither is given as a value.", "The remaining notes are on the crystal's structure and ground state.", "At its size, the gap in r²SCAN+rVV10 is typically 20 to 40% too narrow, by our tests, and can be under half the real one."]}, "run_times": {"this_property": ["Our DFT code, r²SCAN+rVV10 single point with density of states (12 atoms, 100 k-points, 486-point k-mesh for the density of states, spin-polarised): 4.8 min on 16 vCPUs (Intel Xeon)."]}}